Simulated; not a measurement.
{"formula": "Sc2NiSn", "space_group": "P2_1/m", "property": "Bader charges", "method": {"name": "r²SCAN, with Bader's analysis of the density", "program": "our DFT code", "known_error": "In our tests on over 100 crystals, our DFT code's and VASP's mean charges of an element differed by 0.01 e in the median, and by about 0.3 e at most, in perchlorates, where our DFT code's match a calculation with all the electrons."}, "notes": ["A Bader charge is not an oxidation state: in a salt it's usually smaller, and in an alloy it also counts how the atoms share the space.", "Our own script averages the atoms' charges, and gives any maximum of the density on a bond between two like atoms of a non-metal or metalloid to those atoms.", "Electrons between the atoms, as in an electride, count as an atom's unless the density has a maximum there.", "The values leave out spin–orbit coupling."], "values": {"mean_charges_e": {"Sc": 1.47, "Ni": -1.54, "Sn": -1.39}, "mean_basin_volumes_Å3": {"Sc": 12.3, "Ni": 22.6, "Sn": 31.1}}, "structure": {"cell": {"a": 5.678, "b": 4.315, "c": 6.958, "beta": 113.27}, "sites": [["Sc", "2e", 0.1554, 0.25, 0.4316], ["Sc", "2e", 0.256, 0.25, 0.9203], ["Ni", "2e", 0.6387, 0.25, 0.3166], ["Sn", "2e", 0.6798, 0.25, 0.7643]], "relaxed_in": "r²SCAN", "starting_structure": "a guess, made by putting other elements into a known structure and scaling its cell"}, "ground_state": {"method": "r²SCAN", "program": "our DFT code", "energy_above_hull_meV_per_atom": 66, "magnetic_order": "none"}, "run_times": {"this_property": ["Our DFT code, r²SCAN single point with Bader charges (8 atoms, 560 k-points): 17 s on 16 vCPUs (AMD EPYC)."]}}